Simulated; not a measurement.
{"property": "ideal tensile strength", "host": "AlSb", "host_structure": "zinc-blende", "load": "tension along [1 0 0]", "series": ["Ideal strengths of zinc-blende AlSb", "The ideal strength of zinc-blende crystals in tension along [1 0 0]"], "definition": "The crystal is stretched along [1 0 0], which is z, with its atoms and the other five stresses relaxed. The x axis is along [0 1 0]. The ideal strength is the first peak of the true stress against the engineering strain, along a path that keeps the cell's periodicity and the symmetry that the load leaves. It is an upper bound for a crystal with no defects, and real ones usually fail far below it.", "method": "r²SCAN, PBEsol and RPBE each relaxed the crystal and followed its own path, in VASP 6.6.1 (a patched build), in a cell of 2 atoms with 4,096 k-points and Gaussian smearing of 0.1 eV. All values are from plane waves to 600 eV and the PAW datasets Al and Sb_d_GW. Stresses were corrected for the basis's Pulay stress. An optimiser of ours relaxed whatever the load's symmetry leaves free, until what was left should change the stress by about 1% or 0.02 GPa, though a point, even the peak, can be some 6% high where the crystal is about to give way. The highest point was then nudged, within that symmetry, and relaxed again more tightly. A fall of under 2% or 0.03 GPa isn't counted as a peak. The peak is the highest calculated point, so its strain can be off by half a step, and its stress can be about 2% low. HSE06 is a single point at r²SCAN's peak, on 125 k-points. Its stress is the slope of its energy along that path, with r²SCAN's change to the finer mesh added, so it only estimates its own peak. The runs had no spin, and at the highest stress a start from parallel moments found no lower state. r²SCAN's path was tested near its highest stress, and further back if it was unstable there. The test took the phonons by finite displacements (Phonopy), at the 16 wavevectors of a supercell of 32 atoms with 27 k-points, and long waves in every direction from the elastic constants under that stress. It misses instabilities at other wavevectors, and any that has healed by that strain. Wavevectors are in the conventional cell's reciprocal vectors. Gaps are those on the k-mesh. There is no spin–orbit coupling, zero-point motion or temperature.", "known_errors": "On the cases calculated so far, the main method missed its check against published measurements, most of them taken from abstracts or at second hand: the limit in tension should be at least the strength of the best whiskers, nanowires and sheets, and was 2.4 times that at the median of 31 axes. But it was over 10% below in 5, mostly fcc metals along [1 1 0], whose measurements are themselves doubtful. Over all, the order was right in 84% of the pairs whose measurements differ by over 30%. In a sample of cases, a finer k-mesh with less smearing moved most peaks by under 1%, but several metals' by up to 7%. Where a curve pauses, the mesh can also decide whether that pause counts as the first peak, and so change the value severalfold. Single points in a second code, our DFT code, on the same structures gave most peak stresses within 2%, and all over 1 GPa within 6%. Where PBEsol's peak was estimated in the same way as HSE06's, as a test, it missed that functional's own by 1% at the median, but by over 10% in a few cases.", "peak_stress_GPa": {"r2SCAN": 16.9, "PBEsol": 14.3, "RPBE": 13.6, "HSE06": 18.0}, "agreement": "The methods span 4.4 GPa, or 28% of their mean size.", "strain_at_the_peak_percent": {"r2SCAN": 32.5, "PBEsol": 27.5, "RPBE": 30.0}, "how_the_path_ends": {"r2SCAN, PBEsol and RPBE": "The stress passes through a smooth peak."}, "earlier_instability": "In r²SCAN no tested phonon or long wave is clearly unstable at a strain of 27.5%, where the stress is 98% of its highest.", "peak_stress_over_modulus_under_this_load_r2SCAN": 0.28, "unstrained_crystal": {"space_group": "F-43m (216)", "conventional_cell_to_which_the_indices_refer": {"r2SCAN": {"a_ang": 6.176}, "PBEsol": {"a_ang": 6.158}, "RPBE": {"a_ang": 6.276}}, "modulus_under_this_load_from_the_elastic_constants_r2SCAN_GPa": 60, "the_same_from_a_parabola_through_the_path's_first_three_points_r2SCAN_GPa": 61, "structure_r2SCAN": {"cell_ang": [[3.088, 3.088, 0.0], [0.0, 3.088, 3.088], [3.088, 0.0, 3.088]], "atoms_ang": ["Al 0.000 0.000 0.000", "Sb 1.544 1.544 1.544"]}}, "path_r2SCAN": {"columns": ["strain_percent", "stress_GPa", "energy_meV_per_atom", "volume_change_percent", "strain_along_x_percent", "strain_along_y_percent", "the_Al–Sb_bond_that_stretches_most_ang", "gap_eV"], "rows": ["0.0 | 0.0 | 0.0 | 0.0 | 0.0 | 0.0 | 2.674 | 1.5", "1.0 | 0.62 | 0.6 | 0.4 | -0.3 | -0.3 | 2.678 | 1.45", "2.5 | 1.57 | 3.6 | 0.9 | -0.8 | -0.8 | 2.683 | 1.38", "5.0 | 3.27 | 14.4 | 2.0 | -1.5 | -1.5 | 2.694 | 1.27", "7.5 | 5.01 | 32.7 | 3.0 | -2.1 | -2.1 | 2.706 | 1.15", "10.0 | 6.82 | 58.7 | 4.2 | -2.7 | -2.7 | 2.72 | 1.04", "12.5 | 8.62 | 92.2 | 5.5 | -3.2 | -3.2 | 2.736 | 0.82", "15.0 | 10.4 | 133.0 | 6.9 | -3.6 | -3.6 | 2.754 | 0.6", "17.5 | 12.0 | 180.7 | 8.4 | -3.9 | -3.9 | 2.773 | 0.38", "20.0 | 13.6 | 235.0 | 10.1 | -4.2 | -4.2 | 2.794 | 0.15", "22.5 | 14.9 | 294.8 | 11.8 | -4.5 | -4.5 | 2.815 | 0.0", "25.0 | 15.9 | 359.1 | 13.3 | -4.8 | -4.8 | 2.837 | 0.0", "27.5 | 16.5 | 426.4 | 14.9 | -5.1 | -5.1 | 2.858 | 0.0", "30.0 | 16.8 | 494.9 | 15.8 | -5.6 | -5.6 | 2.876 | 0.0", "32.5 | 16.9 | 563.5 | 15.8 | -6.5 | -6.5 | 2.89 | 0.0", "33.8 | 16.7 | 597.1 | 16.2 | -6.8 | -6.8 | 2.899 | 0.0", "35.0 | 16.0 | 629.3 | 14.7 | -7.8 | -7.8 | 2.897 | 0.0"]}, "tests_of_stability_r2SCAN": {"columns": ["strain_percent", "lowest_phonon", "stiffness_of_the_softest_long_wave_GPa"], "rows": ["27.5 | 1.45 THz at q = (0, 0.5, -0.5) | 2.8"]}, "path_PBEsol_strain_percent_and_stress_GPa": "0.0 -0.01; 1.0 0.55; 2.5 1.41; 5.0 2.94; 7.5 4.54; 10.0 6.21; 12.5 7.87; 15.0 9.48; 17.5 11.0; 20.0 12.3; 22.5 13.3; 25.0 14.0; 27.5 14.3; 30.0 14.2; 32.5 12.9", "path_RPBE_strain_percent_and_stress_GPa": "0.0 0.0; 1.0 0.56; 2.5 1.4; 5.0 2.87; 7.5 4.39; 10.0 5.91; 12.5 7.42; 15.0 8.84; 17.5 10.2; 20.0 11.3; 22.5 12.3; 25.0 12.9; 27.5 13.3; 30.0 13.6; 32.5 13.4; 35.0 12.5", "at_the_highest_stress_r2SCAN": {"space_group": "I-4m2 (119)", "stresses_xx_yy_zz_yz_xz_xy_GPa_tension_positive": [-0.03, -0.03, 16.9, 0.0, 0.0, 0.0], "bonds_in_the_cell_with_their_lengths_unstrained_and_here_ang": ["4 Al–Sb: 2.67 to 2.89"], "structure": {"cell_ang": [[2.887, 2.887, 0.0], [0.0, 2.887, 4.091], [2.887, 0.0, 4.091]], "atoms_ang": ["Al 0.000 0.000 0.000", "Sb 1.444 1.444 2.046"]}}, "gaps_there_on_HSE06's_mesh_eV": {"HSE06": 0.0, "r2SCAN": 0.0}, "run_times": ["r²SCAN relaxation of the crystal, in VASP (2 atoms): 251 s on 16 vCPUs (AMD EPYC).", "r²SCAN relaxations along the path, in VASP, 2 runs (2 atoms): 212 to 1,211 s each on 16 vCPUs (AMD EPYC).", "r²SCAN single point at the peak, and a trial of moments, in VASP (2 atoms): 399 s on 16 vCPUs (Intel Xeon).", "HSE06 single point at the peak, in VASP (2 atoms): 781 s on 32 vCPUs (AMD EPYC).", "r²SCAN single point at the peak, in VASP (2 atoms): 24 s on 16 vCPUs (AMD EPYC).", "r²SCAN phonons and stiffness of the unstrained crystal, in VASP (32 atoms): 3,959 s on 32 vCPUs (Intel Xeon).", "r²SCAN phonons and stiffness of the strained crystal, in VASP (32 atoms): 3,781 s on 32 vCPUs (AMD EPYC).", "PBEsol relaxation of the crystal, in VASP (2 atoms): 19 s on 16 vCPUs (AMD EPYC).", "PBEsol relaxations along the path, in VASP (2 atoms): 381 s on 16 vCPUs (Intel Xeon).", "RPBE relaxation of the crystal, in VASP (2 atoms): 33 s on 16 vCPUs (Intel Xeon).", "RPBE relaxations along the path, in VASP (2 atoms): 555 s on 16 vCPUs (AMD EPYC)."]}